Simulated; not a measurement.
{"property": "how strain changes a point defect's energies", "host": "wurtzite AlN", "formula": "AlN", "defect": "S on a site of N", "symbol": "S_N", "method": "Plane-wave PAW DFT, in a supercell of 300 sites with one k-point at Γ, Gaussian smearing of 0.01 eV and no symmetry, at 0 K and without vibrations, dispersion or spin–orbit coupling. Each charge starts from its own lowest site, structure and spin, which a search of many sites, rebonded shapes and random moves had found in r²SCAN and HSE06, without strain and with an older build. HSE06 relaxed the atoms to 0.005 eV/Å without strain, and to 0.01 at each strain of the series. DD-r²SCAN and r²SCAN each moved the atoms again, without strain. Each method has its own lattice and elastic constants, and its cutoff's middle is 510 eV in HSE06, 570 eV in DD-r²SCAN and 570 eV in r²SCAN. DD-r²SCAN is a dielectric-dependent global hybrid on r²SCAN, whose 23.6% of exact exchange is the inverse of r²SCAN's optical permittivity. G₀W₀ gives only the slope of the host's gap, on r²SCAN's orbitals and lattice and among 6×6×2 k-points, and warned that its gap or screening isn't converged. Each relaxed cell was searched for lower electronic states, with an open shell's net spin held. A strained one starts from the unstrained structure and magnetic order, so another form may come lower under strain. Dipoles come from the stress less the perfect supercell's, averaged over the defect's own symmetry. Charged formation energies have Kumagai and Oba's correction, with r²SCAN's static permittivity and its slope in the strain. Their dipoles take the band edge's own slope, in place of the program's estimated offset.", "known_error": "Against measurements, and as a share of their mean size, HSE06 missed the volumes of 12 dopants in Si, Ge, GaAs and diamond by 20% on average, the pressure shifts of 16 levels in Si, Ge, GaAs and InP by 19%, and the traceless dipoles of 6 defects in Si and diamond by 26%, with every clear sign right. Most of those levels' shifts are largely the band's own. No other host was checked, and so no oxide or nitride.", "definitions": "Strain and stress are positive in tension. The conventional cell's a lies along x and its b in the plane of x and y, and tensors are listed as xx, yy, zz, yz, xz and xy. The elastic dipole is minus the formation energy's slope in the strain, with the atoms' chemical potentials fixed. The relaxation volume is that energy's slope in the pressure, where 1 Å³ is 6.24 meV/GPa. It's the crystal's change of volume at a fixed number of sites. An atom's listed neighbours are only its nearest, and may leave out bonds that are over about a tenth longer. A charged defect's values depend on where its electrons go, and have the Fermi level tied to the valence band's top unless they name the conduction band. Where a strain splits either edge, dipoles and slopes take its mean, while the series takes the highest valence state and the lowest conduction one. Under biaxial strain the crystal is a film on the named plane with a free face, and under uniaxial stress a bar along the named direction with free sides, both by linear elasticity. Slopes are for the printed orientation under each equivalent plane or direction. The series takes at each sign the one that lowers the energy most, as if the defect could turn. Each charge is oriented and turned by itself, so the difference of two charges' printed slopes needn't be a level's. The values hold only for the printed form and its copies under the host's symmetry. Any form on an unlike site or along an unlike bond (basal instead of along c, or the reverse) wasn't strained, though it can lie close in energy and have slopes of the other sign.", "notes": [], "host_crystal": {"space_group": "P6_3mc", "a_b_c_Å": {"HSE06": [3.105, 3.105, 4.968], "DD-r²SCAN": [3.094, 3.094, 4.951], "r²SCAN": [3.107, 3.107, 4.979]}, "volume_per_atom_Å3": {"HSE06": 10.37, "DD-r²SCAN": 10.26, "r²SCAN": 10.41}, "bulk_modulus_GPa": {"HSE06": 212, "DD-r²SCAN": 220, "r²SCAN": 210}, "elastic_constants_in_HSE06_GPa": {"C11": 406, "C12": 140, "C13": 110, "C33": 381, "C44": 123, "C66": 133}, "band_gap_eV": {"HSE06": 5.62, "DD-r²SCAN": 6.79, "r²SCAN": 4.91}, "gap_under_pressure_meV_per_GPa": {"HSE06": 43.7, "DD-r²SCAN": 43.8, "r²SCAN": 42.1, "G₀W₀": 47.5}, "dipole_to_add_per_unit_charge_for_the_conduction_band_in_HSE06_eV": [12.2, 12.2, 4.4, 0.0, 0.0, 0.0]}, "states": [{"charge": 1, "net_spin_μB": 0, "structure_in_HSE06": {"point_group_within_0.1_Å": "3m", "in_words": "One S has 4 Al at 2.21 to 2.26 Å, and lies on a site of N, which in the perfect crystal has 4 neighbours at a mean 1.89 Å. The host's other largest moves are Al by 0.42 Å, Al by 0.30 Å, Al by 0.30 Å and Al by 0.30 Å.", "nearest_atoms_Å": ["S 0.00 0.00 0.00", "Al 0.00 -2.08 0.75", "Al 1.80 1.04 0.75", "Al -1.80 1.04 0.75", "Al 0.00 0.00 -2.26"]}, "Bader_charges_and_volumes_in_HSE06": "S -1.71 e and 22.8 Å³; the perfect host's Al +2.48 e and 3.7 Å³; the perfect host's N -2.48 e and 17.0 Å³", "elastic_dipole_eV": {"HSE06": [13.1, 13.1, 21.1, 0.0, 0.0, 0.0], "DD-r²SCAN": [13.7, 13.7, 21.7, 0.0, 0.0, 0.0], "r²SCAN": [13.3, 13.3, 21.3, 0.0, 0.0, 0.0]}, "relaxation_volume_Å3": {"HSE06": 12.2, "DD-r²SCAN": 12.1, "r²SCAN": 12.4}, "relaxation_volume_with_the_Fermi_level_at_the_conduction_band_Å3": {"HSE06": 19.2, "DD-r²SCAN": 19.2, "r²SCAN": 19.2}, "slopes_of_the_formation_energy": {"meV_per_%_of_biaxial_strain": {"(0 0 1)": {"HSE06": -140, "DD-r²SCAN": -151, "r²SCAN": -148}}, "meV_per_%_of_strain_under_uniaxial_stress": {"[1 0 0], [1 1 0], [0 1 0]": {"HSE06": -50, "DD-r²SCAN": -54, "r²SCAN": -53}}}}, {"charge": 0, "net_spin_μB": 1, "structure_in_HSE06": {"point_group_within_0.04_Å": "m", "in_words": "One S has 4 Al at 2.21 to 2.31 Å, and lies on a site of N, which in the perfect crystal has 4 neighbours at a mean 1.89 Å. The host's other largest moves are Al by 0.51 Å and Al by 0.36 Å. The largest moments, in μB, are 0.22 on Al.", "nearest_atoms_Å": ["S 0.00 0.00 0.00", "Al -0.08 -2.10 0.69", "Al -1.85 0.98 0.69", "Al -0.07 -0.04 -2.25", "Al 1.89 1.09 0.76"]}, "Bader_charges_and_volumes_in_HSE06": "S -1.71 e and 23.0 Å³", "elastic_dipole_eV": {"HSE06": [18.5, 17.8, 21.0, 0.3, 0.4, 0.6], "DD-r²SCAN": [19.0, 18.2, 21.8, 0.3, 0.5, 0.7], "r²SCAN": [18.5, 17.8, 21.2, 0.3, 0.4, 0.6]}, "relaxation_volume_Å3": {"HSE06": 14.5, "DD-r²SCAN": 14.4, "r²SCAN": 14.7}, "slopes_of_the_formation_energy": {"meV_per_%_of_biaxial_strain": {"(0 0 1)": {"HSE06": -241, "DD-r²SCAN": -249, "r²SCAN": -246}}, "meV_per_%_of_strain_under_uniaxial_stress": {"[1 0 0], [1 1 0]": {"HSE06": -90, "DD-r²SCAN": -94, "r²SCAN": -92}, "[0 1 0]": {"HSE06": -77, "DD-r²SCAN": -79, "r²SCAN": -79}}}}], "levels": [{"transition": "(+1/0)", "above_the_valence_band_eV": {"HSE06": 5.28, "DD-r²SCAN": 5.84, "r²SCAN": 4.63}, "growth_of_its_distance_from_the_valence_band_meV_per_GPa": {"HSE06": 15, "DD-r²SCAN": 14, "r²SCAN": 14}, "growth_of_its_distance_from_the_conduction_band_meV_per_GPa": {"HSE06": 29, "DD-r²SCAN": 30, "r²SCAN": 28}}], "agreement_of_the_methods": "Each of the defect's volumes and slopes has 3 methods. Of the 10 that aren't close to zero, they agree on every sign, and their range is a median 4% of the largest size. They agree on the order of the charges' volumes.", "series_in_HSE06": {"hydrostatic_pressure": {"volume_change_%": [-1.5, 0.0, 1.5], "pressure_GPa": [3.27, 0.0, -3.08], "band_gap_eV": [5.761, 5.623, 5.485], "charge_+1": {"change_in_formation_energy_meV": [244, 0, -238], "the_same_at_the_conduction_band_meV": [383, 0, -376], "mean_distance_from_S_to_its_4_nearest_Al_Å": [2.211, 2.221, 2.231]}, "charge_0": {"change_in_formation_energy_meV": [291, 0, -286], "mean_distance_from_S_to_its_4_nearest_Al_Å": [2.233, 2.243, 2.254]}, "(+1/0)_above_the_valence_band_eV": [5.33, 5.284, 5.236]}, "biaxial_strain_on_(0 0 1)": {"strain_%": [-2.0, -1.0, 0.0, 1.0, 2.0], "stress_GPa": [-10.51, -5.05, 0.0, 4.65, 8.92], "volume_change_per_unit_strain": 1.42, "band_gap_eV": [6.014, 5.84, 5.623, 5.405, 5.189], "rise_of_the_valence_top_beyond_its_mean_slope_meV": [28, -2, 0, -4, -15], "charge_+1": {"change_in_formation_energy_meV": [311, 138, 0, -143, -292], "the_same_at_the_conduction_band_meV": [702, 356, 0, -361, -725], "mean_distance_from_S_to_its_4_nearest_Al_Å": [2.199, 2.21, 2.221, 2.233, 2.246]}, "charge_0": {"change_in_formation_energy_meV": [473, 239, 0, -244, -492], "mean_distance_from_S_to_its_4_nearest_Al_Å": [2.219, 2.231, 2.243, 2.256, 2.27]}, "(+1/0)_above_the_valence_band_eV": [5.445, 5.384, 5.284, 5.183, 5.084]}, "uniaxial_stress_along_[1 0 0]_unless_another_is_named": {"strain_%": [-1.0, 0.0, 1.0], "stress_GPa": [-3.53, 0.0, 3.35], "volume_change_per_unit_strain": 0.51, "band_gap_eV": [5.698, 5.623, 5.544], "charge_+1": {"change_in_formation_energy_meV": [48, 0, -51], "the_same_at_the_conduction_band_meV": [124, 0, -130], "mean_distance_from_S_to_its_4_nearest_Al_Å": [2.217, 2.221, 2.225]}, "charge_0": {"direction": ["[0 1 0]", null, "[1 0 0]"], "change_in_formation_energy_meV": [75, 0, -91], "mean_distance_from_S_to_its_4_nearest_Al_Å": [2.24, 2.243, 2.248]}, "(+1/0)_above_the_valence_band_eV": [5.31, 5.284, 5.244]}}, "run_times": ["HSE06 relaxation and search for lower states of the perfect supercell, in the DFT code (300 atoms): 30 s on one H100.", "HSE06 relaxation and search for lower states, in the DFT code, 2 runs (300 atoms): 26 to 29 s each on one H200.", "HSE06 relaxations and searches for lower states under strain of the perfect supercell, in the DFT code, 4 runs (300 atoms): 50 to 97 s each on one H200.", "HSE06 relaxations and searches for lower states under strain, in the DFT code, 2 runs (300 atoms): 148 to 176 s each on one H200.", "DD-r²SCAN relaxation and search for lower states of the perfect supercell, in the DFT code (300 atoms): 43 s on one H200.", "DD-r²SCAN relaxation and search for lower states, in the DFT code, 2 runs (300 atoms): 41 to 51 s each on one H200.", "r²SCAN relaxation and search for lower states of the perfect supercell, in the DFT code (300 atoms): 66 s on 16 vCPUs (AMD EPYC).", "r²SCAN relaxation and search for lower states, in the DFT code, 2 runs (300 atoms): 76 to 287 s each on 16 vCPUs (AMD EPYC, Intel Xeon)."]}